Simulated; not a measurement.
{"material": "Pn-3m Cu₂O(110) on Pnma SnS(100)", "family": "junctions of semiconductors and insulators", "design": {"substrate": "SnS", "film": "Cu2O", "fit": 1}, "method": "One abrupt interface between two stoichiometric slabs in vacuum, at 0 K, with the film strained to the substrate. Indices are on the axes of each space group's standard setting. Each crystal was relaxed beforehand in r²SCAN+rVV10 in VASP. The learned potential PET-MAD ranked its faces and endings, and with D3 chose the arrangement, and but for magnetic metals and some other magnets set the film's thinning and inner displacements and each slab's far face, which DFT holds as they are. r²SCAN+rVV10 in our DFT code (PAW, 480 eV, dipole correction) relaxed up to 6 Å on each side of the interface, and the same atoms of each slab alone, for up to three pairs of endings. The values are those of the pair with the highest work of separation less the cost of its two cuts, which is the potential's less what the bare slabs gain in DFT. Band edges are those of the unstrained bulk crystals in HSE06, plus any spin–orbit shift, lined up by the atoms' potentials in each slab's middle, and followed to the interface along any field there. The spin–orbit shifts of SnS and Cu₂O are from r²SCAN in VASP.", "check_against_measurements": {"summary": "The valence offsets were compared with published measurements on 103 pairs, whatever face was measured, and the conduction offsets on 40, many of them derived from measured gaps. They were 0.91 and 0.93 eV off (root mean square). Half of the valence offsets were within 0.38 eV, but 19 missed by over 1 eV, and the worst by 3.9 eV. Sorted afterwards, those with a face that is said to be made neutral by a partly filled plane, or with a warning of a field, did no better than predicting no change, and those with a gap of over 6 eV were about 1.2 eV off. The work and the dipole are unchecked. About a fifth of the library was added after this comparison: most of its magnets, ordered alloys and semimetals, every crystal of over 24 atoms, and those with Pr, Nd or a noble gas.", "properties": {"valence offset": {"bar": "missed, with a mean error in a change of 0.92 eV, against a bar of 0.35 and 1.76 for predicting no change", "least_change_taken_as_resolved": "0.95 eV"}, "conduction offset": {"bar": "missed, with a mean error in a change of 0.70 eV, against a bar of 0.35 and 1.42 for predicting no change", "least_change_taken_as_resolved": "0.95 eV"}}}, "warnings": ["Nothing tests how far the two crystals would react in time, or whether this interface could be grown. Other faces, endings or oxygen contents can give very different values."], "caution": "Some of these results are doubtful; see the notes after them.", "substrate": {"formula": "SnS", "space_group": "Pnma", "lattice_lengths_A": [11.164, 3.962, 4.426], "face": "(100)", "cells_in_the_ending": 1, "outer_planes_before_relaxing": "Sn, S at 0.3 Å, S at 2.6 Å, Sn at 2.9 Å", "on_the_relaxed_bare_face": "each element's outermost atom lies at a depth of 0.0 Å for Sn and 0.4 Å for S", "hse06_gap_eV": 1.13, "r2scan_rvv10_gap_without_spin_orbit_coupling_eV": 1.05, "spin_orbit_coupling_included": true, "bare_ionisation_energy_eV": 4.7, "bare_electron_affinity_eV": 3.57}, "film": {"formula": "Cu2O", "space_group": "Pn-3m", "lattice_lengths_A": [4.24, 4.24, 4.24], "face": "(110)", "cells_in_the_ending": 1, "outer_planes_before_relaxing": "Cu, Cu₂O₂ at 1.5 Å, Cu₂ at 3.0 Å (the cut goes through a plane of Cu₂, and leaves it partly filled, with Cu)", "on_the_relaxed_bare_face": "each element's outermost atom lies at a depth of 0.0 Å for Cu and 0.4 Å for O", "note": "The lattice lengths are the unstrained crystal's, and the bare levels the strained film's.", "hse06_gap_eV": 1.95, "r2scan_rvv10_gap_without_spin_orbit_coupling_eV": 0.79, "spin_orbit_coupling_included": true, "bare_ionisation_energy_eV": 5.25, "bare_electron_affinity_eV": 3.3}, "fit": "2 cells of Cu₂O(110) on 3 of SnS(100), with [001] along [001], in 52.6 Å² and 144 atoms; the film is strained by +4.4% and −0.9% in the plane and −2.9% along its normal", "values": {"valence_offset_eV": -0.11, "conduction_offset_eV": 0.72, "work_of_separation_J_per_m2": 1.01, "shortest_distance_across_A": 2.14, "interface_dipole_eV": 0.45, "alignment": "between types I and II, as the two valence edges are nearly level"}, "standard_errors": {}, "definitions": {"valence_offset_eV": "The film's valence edge less the substrate's.", "conduction_offset_eV": "The film's conduction edge less the substrate's.", "work_of_separation_J_per_m2": "The energy to part the interface into two relaxed slabs, with the film still strained.", "shortest_distance_across_A": "The shortest distance between an atom of the substrate and one of the film.", "interface_dipole_eV": "How far joining raises the film's levels against the substrate's, from where a common vacuum level puts them."}, "search": ["the learned potential PET-MAD, with D3's dispersion, relaxed 32 placings, and has a work of separation of 1.15 J/m² for this one", "SnS ends, before relaxing and in one cell of its face, in Sn, S at 0.3 Å, S at 2.6 Å, Sn at 2.9 Å", "Cu₂O ends, before relaxing and in one cell of its face, in Cu, Cu₂O₂ at 1.5 Å, Cu₂ at 3.0 Å (the cut goes through a plane of Cu₂, and leaves it partly filled, with Cu)"], "other_endings": [], "bonding": "shortest distance across 2.14 Å (Cu–S, the film's atom first); contacts within 1.17 times their covalent radii and 0.7 Å of both atoms' shortest: Cu–S 3.8 per nm² at 2.14 Å, Cu–Sn 9.5 per nm² at 2.84–3.12 Å", "structure": {"cell_A": [[0.0, 4.426, 0.0], [-11.887, 0.0, 0.0], [0.0, 0.0, 57.6]], "symbols": "Sn S S Sn Sn S S Sn Sn S S Sn Sn S S Sn Sn S S Sn Sn S S Sn Sn S S Sn Sn S S Sn Sn S S Sn Sn S S Sn Sn S S Sn Sn S S Sn Cu Cu Cu O O Cu Cu Cu Cu O O Cu Cu Cu Cu O O Cu Cu Cu Cu O O Cu Cu Cu Cu O O Cu Cu Cu Cu O O Cu Cu Cu Cu O O Cu Cu Cu Cu O O Cu Cu Cu Cu O O Cu Cu Cu Cu O O Cu Cu Cu Cu O O Cu Cu Cu Cu O O Cu Cu Cu Cu O O Cu Cu Cu Cu O O Cu Cu Cu Cu O O Cu Cu Cu Cu O O Cu", "substrate_atoms": 48, "positions_from_the_learned_potential_A": [[-4.96, 3.97, 7.1], [-6.94, 2.23, 7.46], [-4.96, 0.01, 9.67], [-6.94, 1.74, 10.01], [-4.95, 2.77, 12.71], [-6.93, 0.07, 13.06], [-4.95, 2.28, 15.3], [-6.93, 0.56, 15.65], [-4.95, 3.87, 18.29], [-6.93, 2.14, 18.64], [-4.95, 4.36, 20.88], [-6.93, 1.66, 21.23], [-4.94, 2.79, 23.86], [-6.92, 0.05, 24.19], [-4.95, 2.08, 26.51], [-7.1, 0.48, 26.81], [-1.0, 3.97, 7.1], [-2.98, 2.23, 7.46], [-1.0, 0.01, 9.67], [-2.98, 1.74, 10.01], [-0.99, 2.77, 12.71], [-2.97, 0.07, 13.06], [-0.99, 2.28, 15.3], [-2.97, 0.56, 15.65], [-0.99, 3.87, 18.29], [-2.97, 2.14, 18.64], [-0.99, 4.36, 20.88], [-2.97, 1.66, 21.23], [-0.99, 2.79, 23.86], [-2.96, 0.03, 24.37], [-0.98, 2.08, 26.51], [-2.97, 0.32, 27.04], [-8.92, 3.97, 7.1], [-10.9, 2.23, 7.46], [-8.92, 0.01, 9.67], [-10.91, 1.74, 10.01], [-8.91, 2.77, 12.71], [-10.9, 0.07, 13.06], [-8.91, 2.28, 15.3], [-10.9, 0.56, 15.65], [-8.91, 3.87, 18.29], [-10.9, 2.14, 18.64], [-8.91, 4.36, 20.88], [-10.9, 1.66, 21.23], [-8.91, 2.75, 23.8], [-10.9, 0.05, 24.2], [-8.91, 2.37, 26.37], [-10.72, 0.48, 26.81], [-8.95, 2.41, 50.5], [-7.39, 0.76, 49.77], [-10.49, 0.75, 49.77], [-8.94, 4.19, 49.85], [-0.02, 1.86, 49.89], [-0.02, 3.01, 48.48], [-8.93, 3.26, 48.21], [-10.4, 0.81, 46.95], [-7.46, 0.82, 46.95], [-0.02, 4.17, 47.02], [-8.93, 1.93, 46.91], [-8.93, 3.11, 45.52], [-0.02, 3.11, 45.52], [-7.45, 0.9, 44.06], [-10.42, 0.9, 44.06], [-8.93, 4.23, 44.06], [-0.02, 1.99, 44.06], [-0.02, 3.11, 42.61], [-8.93, 3.11, 42.61], [-10.42, 0.9, 41.15], [-7.45, 0.9, 41.15], [-0.02, 4.23, 41.15], [-8.93, 1.99, 41.15], [-8.93, 3.11, 39.7], [-0.02, 3.11, 39.7], [-7.45, 0.9, 38.24], [-10.42, 0.9, 38.24], [-8.93, 4.23, 38.24], [-0.02, 1.99, 38.24], [-0.02, 3.11, 36.79], [-8.93, 3.11, 36.79], [-10.42, 0.9, 35.33], [-7.45, 0.9, 35.33], [-0.02, 4.23, 35.33], [-8.93, 1.99, 35.33], [-8.93, 3.11, 33.88], [-0.02, 3.11, 33.88], [-7.46, 0.87, 32.42], [-10.4, 0.89, 32.42], [-8.94, 4.19, 32.4], [-11.87, 1.99, 32.44], [-0.06, 3.19, 31.05], [-8.93, 3.04, 30.95], [-10.45, 0.96, 29.68], [-7.41, 0.95, 29.68], [-0.15, 4.41, 29.67], [-8.93, 1.94, 29.52], [-5.34, 3.23, 28.28], [-3.0, 2.41, 50.5], [-1.45, 0.76, 49.77], [-4.55, 0.75, 49.77], [-3.0, 4.19, 49.85], [-5.97, 1.86, 49.89], [-5.96, 3.01, 48.48], [-2.99, 3.26, 48.21], [-4.46, 0.81, 46.95], [-1.52, 0.82, 46.95], [-5.96, 4.17, 47.02], [-2.99, 1.93, 46.91], [-2.99, 3.11, 45.52], [-5.96, 3.11, 45.52], [-1.51, 0.9, 44.06], [-4.48, 0.9, 44.06], [-2.99, 4.23, 44.06], [-5.96, 1.99, 44.06], [-5.96, 3.11, 42.61], [-2.99, 3.11, 42.61], [-4.48, 0.9, 41.15], [-1.51, 0.9, 41.15], [-5.96, 4.23, 41.15], [-2.99, 1.99, 41.15], [-2.99, 3.11, 39.7], [-5.96, 3.11, 39.7], [-1.51, 0.9, 38.24], [-4.48, 0.9, 38.24], [-2.99, 4.23, 38.24], [-5.96, 1.99, 38.24], [-5.96, 3.11, 36.79], [-2.99, 3.11, 36.79], [-4.48, 0.9, 35.33], [-1.51, 0.9, 35.33], [-5.96, 4.23, 35.33], [-2.99, 1.99, 35.33], [-2.99, 3.11, 33.88], [-5.96, 3.11, 33.88], [-1.49, 0.94, 32.49], [-4.48, 0.94, 32.49], [-2.99, 4.3, 32.49], [-6.0, 1.98, 32.44], [-5.93, 3.19, 31.05], [-2.99, 3.27, 30.97], [-4.41, 1.16, 29.73], [-1.57, 1.18, 29.73], [-5.83, 4.39, 29.67], [-3.0, 2.29, 29.44], [-0.59, 3.23, 28.28]], "relaxed_positions_A": [[-4.96, 3.97, 7.1], [-6.94, 2.23, 7.46], [-4.96, 0.01, 9.67], [-6.94, 1.74, 10.01], [-4.95, 2.77, 12.71], [-6.93, 0.07, 13.06], [-4.95, 2.28, 15.3], [-6.93, 0.56, 15.65], [-4.95, 3.87, 18.29], [-6.93, 2.14, 18.64], [-4.95, 4.36, 20.88], [-6.93, 1.66, 21.23], [-4.94, 2.82, 23.88], [-6.92, 0.07, 24.18], [-4.97, 2.08, 26.5], [-7.12, 0.49, 26.82], [-1.0, 3.97, 7.1], [-2.98, 2.23, 7.46], [-1.0, 0.01, 9.67], [-2.98, 1.74, 10.01], [-0.99, 2.77, 12.71], [-2.97, 0.07, 13.06], [-0.99, 2.28, 15.3], [-2.97, 0.56, 15.65], [-0.99, 3.87, 18.29], [-2.97, 2.14, 18.64], [-0.99, 4.36, 20.88], [-2.97, 1.66, 21.23], [-1.0, 2.81, 23.89], [-2.97, 0.05, 24.38], [-0.96, 2.08, 26.51], [-2.97, 0.35, 27.08], [-8.92, 3.97, 7.1], [-10.9, 2.23, 7.46], [-8.92, 0.01, 9.67], [-10.91, 1.74, 10.01], [-8.91, 2.77, 12.71], [-10.9, 0.07, 13.06], [-8.91, 2.28, 15.3], [-10.9, 0.56, 15.65], [-8.91, 3.87, 18.29], [-10.9, 2.14, 18.64], [-8.91, 4.36, 20.88], [-10.9, 1.66, 21.23], [-8.91, 2.79, 23.79], [-10.91, 0.07, 24.18], [-8.91, 2.38, 26.34], [-10.7, 0.49, 26.83], [-8.95, 2.41, 50.5], [-7.39, 0.76, 49.77], [-10.49, 0.75, 49.77], [-8.94, 4.18, 49.85], [-0.02, 1.86, 49.89], [-0.02, 3.01, 48.48], [-8.93, 3.26, 48.21], [-10.4, 0.81, 46.95], [-7.46, 0.82, 46.95], [-0.02, 4.16, 47.02], [-8.93, 1.93, 46.91], [-8.93, 3.11, 45.52], [-0.02, 3.11, 45.52], [-7.45, 0.9, 44.07], [-10.42, 0.89, 44.07], [-8.93, 4.23, 44.07], [-0.02, 1.98, 44.07], [-0.02, 3.11, 42.61], [-8.93, 3.11, 42.61], [-10.42, 0.9, 41.16], [-7.45, 0.89, 41.16], [-0.02, 4.23, 41.16], [-8.93, 1.98, 41.16], [-8.93, 3.11, 39.7], [-0.02, 3.11, 39.7], [-7.45, 0.9, 38.25], [-10.42, 0.89, 38.25], [-8.93, 4.23, 38.25], [-0.02, 1.98, 38.25], [-0.02, 3.11, 36.79], [-8.93, 3.11, 36.79], [-10.42, 0.9, 35.34], [-7.45, 0.89, 35.34], [-0.02, 4.23, 35.34], [-8.93, 1.98, 35.34], [-8.93, 3.11, 33.88], [-0.02, 3.11, 33.88], [-7.46, 0.86, 32.43], [-10.4, 0.87, 32.43], [-8.93, 4.18, 32.39], [-11.86, 1.98, 32.44], [-0.05, 3.2, 31.05], [-8.93, 3.04, 30.93], [-10.44, 0.99, 29.66], [-7.42, 0.98, 29.66], [-0.14, 4.42, 29.67], [-8.93, 1.97, 29.47], [-5.35, 3.23, 28.27], [-3.0, 2.41, 50.5], [-1.45, 0.76, 49.77], [-4.55, 0.75, 49.77], [-3.0, 4.18, 49.85], [-5.97, 1.86, 49.89], [-5.96, 3.01, 48.48], [-2.99, 3.26, 48.21], [-4.46, 0.81, 46.95], [-1.52, 0.82, 46.95], [-5.96, 4.16, 47.02], [-2.99, 1.93, 46.91], [-2.99, 3.11, 45.52], [-5.96, 3.11, 45.52], [-1.51, 0.9, 44.07], [-4.48, 0.89, 44.07], [-2.99, 4.23, 44.07], [-5.96, 1.98, 44.07], [-5.96, 3.11, 42.61], [-2.99, 3.11, 42.61], [-4.48, 0.9, 41.16], [-1.51, 0.89, 41.16], [-5.96, 4.23, 41.16], [-2.99, 1.98, 41.16], [-2.99, 3.11, 39.7], [-5.96, 3.11, 39.7], [-1.51, 0.9, 38.25], [-4.48, 0.89, 38.25], [-2.99, 4.23, 38.25], [-5.96, 1.98, 38.25], [-5.96, 3.11, 36.79], [-2.99, 3.11, 36.79], [-4.48, 0.9, 35.34], [-1.51, 0.89, 35.34], [-5.96, 4.23, 35.34], [-2.99, 1.98, 35.34], [-2.99, 3.11, 33.88], [-5.96, 3.11, 33.88], [-1.49, 0.93, 32.49], [-4.49, 0.93, 32.49], [-2.99, 4.29, 32.48], [-6.0, 1.98, 32.44], [-5.93, 3.19, 31.05], [-2.99, 3.26, 30.96], [-4.42, 1.17, 29.72], [-1.56, 1.18, 29.71], [-5.84, 4.4, 29.67], [-3.0, 2.29, 29.42], [-0.59, 3.23, 28.27]], "largest_force_eV_per_A": 0.059}, "notes_on_the_results": {"warnings": ["Cu₂O's bare levels, and so the dipole, are those of its partly filled plane, and may be far from a real surface's. So may the line-up, where the crystals hardly bond.", "Alone, the slab of Cu₂O has rearranged, moving an atom of Cu by 1.8 Å. Its bare levels are that slab's, and the work is measured against it.", "The comparison with measurements had no search of the whole zone, and took every spin–orbit shift from r²SCAN, so it doesn't test how the edges of SnS are found here."]}, "run_times": ["structure search with the learned potential PET-MAD and D3 (144 atoms): 234 s on 16 vCPUs (AMD EPYC).", "r²SCAN+rVV10 potentials and edges of a bulk crystal in our DFT code, 2 runs (6 to 8 atoms): 6 to 8 s each on 16 vCPUs (AMD EPYC, Intel Xeon).", "HSE06 band edges of a bulk crystal in our DFT code, 2 runs (6 to 8 atoms): 9 to 20 s each on 16 vCPUs (AMD EPYC, Intel Xeon).", "r²SCAN+rVV10 relaxation of a slab in our DFT code, 3 runs (48 to 144 atoms): 53 to 478 s each on 16 vCPUs (AMD EPYC, Intel Xeon).", "r²SCAN+rVV10 single point of a slab in our DFT code, 3 runs (48 to 144 atoms): 31 to 383 s each on 16 vCPUs (AMD EPYC, Intel Xeon).", "HSE06 band edges of SnS, at listed points and over the zone, in our DFT code (8 atoms): 13 s on 16 vCPUs (AMD EPYC).", "HSE06 band edges of Cu₂O, at listed points and over the zone, in our DFT code (6 atoms): 9 s on 16 vCPUs (AMD EPYC)."]}